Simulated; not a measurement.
{"formula": "SrPd4In2", "space_group": "I4/mcm", "property": "electron–phonon coupling and superconductivity", "method": {"name": "An attempt at harmonic phonons and their coupling to the electrons by linear response in r²SCAN, without spin–orbit coupling", "program": "dft", "known_error": "In our tests, several metals that have been made had an imaginary phonon in PBEsol, and of the 48 that didn't, three had one in r²SCAN."}, "structure": {"cell": {"a": 8.163, "c": 8.512}, "sites": [["Sr", "4a", 0, 0, 0.25], ["Pd", "16l", 0.1458, 0.6458, 0.1643], ["In", "8h", 0.3487, 0.8487, 0]], "relaxed_in": "r²SCAN", "starting_structure": "a guess, made by putting other elements into another crystal's structure, and relaxing or resizing it with learned potentials"}, "values": {"electron_phonon_coupling_lambda": null, "superconducting_temperature_K": null}, "ground_state": {"method": "r²SCAN", "program": "dft", "energy_above_hull_meV_per_atom": 6, "magnetic_order": "none"}, "notes_on_the_results": {"notes": ["No value is given. In r²SCAN it has an imaginary harmonic phonon, of 4.2i meV at q = (0, 0, 1) in the reciprocal axes of the cell that is given. The crystal may distort, or be held by its atoms' own motion, or the functional may be wrong. A mode this small can also come from too few k-points. In that phonon, Pd has 71% of the atoms' mean square displacement and In 28%. That displacement is 99% in the plane of a and b. Of the mean square motion between Pd and its nearest neighbours (In and Pd), nearly all is across the bonds."]}, "run_times": {"this_property": ["r²SCAN single point, 2 runs (14 atoms): 9 s (32 k-points) and 27 s (7×7×7 k-mesh) on 4 vCPUs (Intel Xeon).", "r²SCAN relaxation, 2 runs (14 atoms, 5 steps): 12 s (192 k-points) and 19 s (7×7×7 k-mesh) on 16 vCPUs (Intel Xeon).", "r²SCAN DFPT electron–phonon coupling with its ground state, Boltzmann resistivity and Eliashberg equations, stopped early after an imaginary phonon (14 atoms, 108 k-points, 4-point q-mesh): 3.8 min on 60 vCPUs (Intel Xeon).", "Together these used 4.0 vCPU-hours."]}}